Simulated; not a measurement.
{"formula": "Sr10Pd", "space_group": "C2/m", "property": "Bader charges", "method": {"name": "r²SCAN, with Bader's analysis of the density", "program": "our DFT code", "known_error": "In our tests on over 100 crystals, our DFT code's and VASP's mean charges of an element differed by 0.01 e in the median, and by about 0.3 e at most, in perchlorates, where our DFT code's match a calculation with all the electrons."}, "notes": ["Sites are numbered by element in the order of the structure's list, and are given only where an element's atoms differ by 0.05 e or more.", "A Bader charge is not an oxidation state: in a salt it's usually smaller, and in an alloy it also counts how the atoms share the space.", "Our own script averages the atoms' charges, and gives any maximum of the density on a bond between two like atoms of a non-metal or metalloid to those atoms.", "The remaining notes are on the crystal's structure and ground state.", "r²SCAN can give a metal moments that are too large, or that the real one lacks, and can choose the wrong order."], "caution": "Some of these results are doubtful; see the notes after them.", "structure": {"cell": {"a": 7.527, "b": 21.596, "c": 7.529, "beta": 109.79}, "sites": [["Sr", "4i", 0.2444, 0, 0.7559], ["Sr", "8j", 0.2471, 0.0989, 0.2473], ["Sr", "8j", 0.2488, 0.2995, 0.2503], ["Pd", "2a", 0, 0, 0]], "relaxed_in": "r²SCAN", "starting_structure": "a guess, made by putting other elements into another crystal's structure, and relaxing or resizing it with learned potentials"}, "values": {"mean_charges_e": null}, "ground_state": {"method": "r²SCAN", "program": "our DFT code", "energy_above_hull_meV_per_atom": 0, "magnetic_order": "ferromagnetic"}, "notes_on_the_results": {"notes": ["A run for this analysis departs from the ground state's: a moment differs by 0.40 μB. So one of the two isn't converged, or they are in different states. For that reason its figures, which follow, don't count as the crystal's values.", "Bader charges, in e, as each element's mean: Sr +0.27 and Pd −2.68.", "Where an element's atoms differ, their charges by site are: Sr1 +0.55 to +0.60, Sr2 +0.62 and Sr3 −0.24.", "The atoms' regions have mean volumes, in Å³, of: Sr 51.5 and Pd 60.9.", "The remaining notes are on the crystal's structure and ground state.", "A distortion to a lower symmetry shifts atoms by up to 0.02 Å, which is averaged out in the structure that is given."]}, "run_times": {"this_property": ["Our DFT code, r²SCAN single point with Bader charges (11 atoms, 192 k-points, spin-polarised): 9.5 min on 16 vCPUs (AMD EPYC)."]}}